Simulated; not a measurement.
{"series": "Reactions of WH(O)2Cl in the gas: exchange at W–Cl", "what_changes": "the other molecule", "about": "These values are gathered from the members' own records, and the series may have further members that aren't given here. A pair of members is compared in the methods that have both. The methods disagree on it if two put it in opposite orders, each by more than any stated margin, and it's otherwise too close to tell if one is within that margin. Signs are counted likewise. A percentage is null where the mean size is within the margin. Agreement between methods doesn't show that they're right.", "quantities": [{"quantity": "the reaction's enthalpy at 298 K, in kJ/mol", "methods_and_checks": ["Single points in def2-TZVPD in PySCF, on ωB97X-D3(BJ) structures (or in a few cases ωB97X-V's) that the learned potential OrbMol-v2 proposed, with harmonic thermal terms. Each is one reaction of free molecules in the gas, which was listed by rule, and the pair may react faster in another way. Against measurements on small molecules, ωB97M-V missed three of our five marks. Its reaction enthalpies are off by 7 kJ/mol on average (8%) in 27 cases with no transition metal, which passed, and by 20 (24%) in 14 with one, which missed. Its 16 rates of abstraction are off threefold on average, which passed. Its 12 other rates are off twentyfold, and their changes between like cases by 106%, which missed. The worst are its only two of transition metals: Ti(NMe2)4 with NH3 is ten million times too slow, for no known reason, and Fe(CO)4 with H2, which changes spin, 20,000 times too fast. Its 20 activation energies are off by 7 kJ/mol (42%), which missed. In that order CCSD(T), which lacks that Ti case, is off by 6%, 16%, elevenfold, eightfold and 21%. Four more cases have no calculated rate. Nearly all the rates are of silanes and germanes, and none is of Mo, W, Ru, Rh or Ir, nor of an exchange between centres, a silylation, an addition to an oxo or a transfer of O."], "members": [{"member": "WH(O)2Cl + AlH3 → WH2(O)2 + AlH2Cl", "note": "Its own record has doubts.", "ωB97M-V": -14.1, "PW6B95-D3(BJ)": -8.7, "PBE0-D3(BJ)": -8.8, "r²SCAN-D4": -7.1}, {"member": "WH(O)2Cl + BH3 → WH2(O)2 + BH2Cl", "note": "Its own record has doubts.", "ωB97M-V": 50.1, "PW6B95-D3(BJ)": 53.0, "PBE0-D3(BJ)": 51.5, "r²SCAN-D4": 56.9}, {"member": "WH(O)2Cl + H2 → WH2(O)2 + HCl", "ωB97M-V": 136.7, "PW6B95-D3(BJ)": 144.7, "PBE0-D3(BJ)": 140.8, "r²SCAN-D4": 152.0}, {"member": "WH(O)2Cl + SiH4 → WH2(O)2 + SiH3Cl", "ωB97M-V": 62.2, "PW6B95-D3(BJ)": 68.6, "PBE0-D3(BJ)": 67.6, "r²SCAN-D4": 73.0}], "agreement": {"margin": 4.0, "all methods": {"on_each_member's_sign": {"agree": 4, "disagree": 0}, "on_each_pair's_order": {"agree": 6, "disagree": 0}}, "PW6B95-D3(BJ) against ωB97M-V": {"on_each_member's_sign": {"agree": 4, "disagree": 0}, "on_each_pair's_order": {"agree": 6, "disagree": 0}, "mean_difference": 5.67, "mean_absolute_difference_as_percent_of_the_mean_size": 8.6, "mean_absolute_difference_in_changes_between_members_as_percent_of_their_mean_size": 3.5}, "PBE0-D3(BJ) against ωB97M-V": {"on_each_member's_sign": {"agree": 4, "disagree": 0}, "on_each_pair's_order": {"agree": 6, "disagree": 0}, "mean_difference": 4.05, "mean_absolute_difference_as_percent_of_the_mean_size": 6.2, "mean_absolute_difference_in_changes_between_members_as_percent_of_their_mean_size": 2.8}, "r²SCAN-D4 against ωB97M-V": {"on_each_member's_sign": {"agree": 4, "disagree": 0}, "on_each_pair's_order": {"agree": 6, "disagree": 0}, "mean_difference": 9.98, "mean_absolute_difference_as_percent_of_the_mean_size": 15.2, "mean_absolute_difference_in_changes_between_members_as_percent_of_their_mean_size": 6.3}}}, {"quantity": "the enthalpy of the fastest path's highest saddle over the free reactants at 298 K, in kJ/mol", "methods_and_checks": ["Single points in def2-TZVPD in PySCF, on ωB97X-D3(BJ) structures (or in a few cases ωB97X-V's) that the learned potential OrbMol-v2 proposed, with harmonic thermal terms. Each is one reaction of free molecules in the gas, which was listed by rule, and the pair may react faster in another way. Against measurements on small molecules, ωB97M-V missed three of our five marks. Its reaction enthalpies are off by 7 kJ/mol on average (8%) in 27 cases with no transition metal, which passed, and by 20 (24%) in 14 with one, which missed. Its 16 rates of abstraction are off threefold on average, which passed. Its 12 other rates are off twentyfold, and their changes between like cases by 106%, which missed. The worst are its only two of transition metals: Ti(NMe2)4 with NH3 is ten million times too slow, for no known reason, and Fe(CO)4 with H2, which changes spin, 20,000 times too fast. Its 20 activation energies are off by 7 kJ/mol (42%), which missed. In that order CCSD(T), which lacks that Ti case, is off by 6%, 16%, elevenfold, eightfold and 21%. Four more cases have no calculated rate. Nearly all the rates are of silanes and germanes, and none is of Mo, W, Ru, Rh or Ir, nor of an exchange between centres, a silylation, an addition to an oxo or a transfer of O."], "members": [{"member": "WH(O)2Cl + AlH3 → WH2(O)2 + AlH2Cl", "note": "Its own record has doubts.", "ωB97M-V": -89.7, "PW6B95-D3(BJ)": -88.4, "PBE0-D3(BJ)": -90.0, "r²SCAN-D4": -87.6}, {"member": "WH(O)2Cl + H2 → WH2(O)2 + HCl", "ωB97M-V": 133.2, "PW6B95-D3(BJ)": 134.4, "PBE0-D3(BJ)": 120.6, "r²SCAN-D4": 125.8}, {"member": "WH(O)2Cl + SiH4 → WH2(O)2 + SiH3Cl", "ωB97M-V": 96.9, "PW6B95-D3(BJ)": 93.1, "PBE0-D3(BJ)": 88.9, "r²SCAN-D4": 96.4}], "agreement": {"margin": 4.0, "all methods": {"on_each_member's_sign": {"agree": 3, "disagree": 0}, "on_each_pair's_order": {"agree": 3, "disagree": 0}}, "PW6B95-D3(BJ) against ωB97M-V": {"on_each_member's_sign": {"agree": 3, "disagree": 0}, "on_each_pair's_order": {"agree": 3, "disagree": 0}, "mean_difference": -0.433, "mean_absolute_difference_as_percent_of_the_mean_size": 2.0, "mean_absolute_difference_in_changes_between_members_as_percent_of_their_mean_size": 2.3}, "PBE0-D3(BJ) against ωB97M-V": {"on_each_member's_sign": {"agree": 3, "disagree": 0}, "on_each_pair's_order": {"agree": 3, "disagree": 0}, "mean_difference": -6.97, "mean_absolute_difference_as_percent_of_the_mean_size": 6.5, "mean_absolute_difference_in_changes_between_members_as_percent_of_their_mean_size": 5.5}, "r²SCAN-D4 against ωB97M-V": {"on_each_member's_sign": {"agree": 3, "disagree": 0}, "on_each_pair's_order": {"agree": 3, "disagree": 0}, "mean_difference": -1.93, "mean_absolute_difference_as_percent_of_the_mean_size": 3.1, "mean_absolute_difference_in_changes_between_members_as_percent_of_their_mean_size": 4.3}}}]}